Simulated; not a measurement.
{"formula": "Sc3WRu4", "space_group": "R-3m", "property": "Bader charges", "method": {"name": "r²SCAN, with Bader's analysis of the density", "program": "our DFT code", "known_error": "In our tests on over 100 crystals, our DFT code's and VASP's mean charges of an element differed by 0.01 e in the median, and by about 0.3 e at most, in perchlorates, where our DFT code's match a calculation with all the electrons."}, "notes": ["Sites are numbered by element in the order of the structure's list, and are given only where an element's atoms differ by 0.05 e or more.", "A Bader charge is not an oxidation state: in a salt it's usually smaller, and in an alloy it also counts how the atoms share the space.", "Our own script averages the atoms' charges, and gives any maximum of the density on a bond between two like atoms of a non-metal or metalloid to those atoms.", "Electrons between the atoms, as in an electride, count as an atom's unless the density has a maximum there.", "The values leave out spin–orbit coupling."], "values": {"mean_charges_e": {"Sc": 1.51, "W": 0.59, "Ru": -1.28}, "charges_of_unlike_sites_e": {"Ru1": -1.08, "Ru2": -1.49}, "mean_basin_volumes_Å3": {"Sc": 9.7, "W": 15.5, "Ru": 20.5}}, "structure": {"cell": {"a": 4.475, "c": 21.931}, "sites": [["Sc", "3a", 0, 0, 0], ["Sc", "6c", 0, 0, 0.2514], ["W", "3b", 0, 0, 0.5], ["Ru", "6c", 0, 0, 0.1299], ["Ru", "6c", 0, 0, 0.3805]], "relaxed_in": "r²SCAN", "starting_structure": "a guess, made by putting other elements into another crystal's structure, and relaxing or resizing it with learned potentials"}, "ground_state": {"method": "r²SCAN", "program": "our DFT code", "energy_above_hull_meV_per_atom": 0, "magnetic_order": "none"}, "run_times": {"this_property": ["Our DFT code, r²SCAN single point with Bader charges (8 atoms, 864 k-points): 32 s on 4 vCPUs (AMD EPYC)."]}}